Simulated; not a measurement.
{"formula": "CdB12H12", "space_group": "Cc", "property": "effective masses", "method": {"name": "r²SCAN+rVV10 without spin–orbit coupling or phonons, as the bare bands' conductivity masses, averaged over each edge's carriers at 300 K", "program": "The DFT code and BoltzTraP2 26.3.1"}, "notes": ["A carrier's mass is the harmonic mean over directions.", "The distance to the next band is the least at one k-point, among the states within 0.1 eV of the edge.", "Coordinates of k are in the reciprocal axes of the conventional cell.", "The remaining notes are on the crystal's structure and ground state.", "The gap in r²SCAN+rVV10 is typically 20 to 30% too narrow, by our tests."], "caution": "Some of these results are doubtful; see the notes after them.", "structure": {"cell": {"a": 6.687, "b": 12.199, "c": 10.856, "beta": 94.26}, "sites": [["Cd", "4a", 0.034, 0.1598, -0.0347], ["B", "4a", 0.0317, 0.1486, 0.6598], ["B", "4a", 0.0745, 0.0378, 0.5606], ["B", "4a", 0.0862, 0.2726, 0.5845], ["B", "4a", 0.165, 0.2353, 0.4377], ["B", "4a", 0.1614, 0.0918, 0.4212], ["B", "4a", 0.2386, 0.1532, 0.5668], ["B", "4a", 0.2583, 0.3338, 0.9451], ["B", "4a", 0.3253, 0.4164, 0.0767], ["B", "4a", 0.3343, 0.2721, 0.0898], ["B", "4a", 0.419, 0.2169, 0.9501], ["B", "4a", 0.4069, 0.451, 0.9279], ["B", "4a", 0.4635, 0.3284, 0.8498], ["H", "4a", 0.0623, 0.1384, 0.7696], ["H", "4a", 0.0888, 0.3331, 0.8982], ["H", "4a", 0.1344, 0.0477, 0.1082], ["H", "4a", 0.1464, 0.3516, 0.6391], ["H", "4a", 0.2194, 0.2251, 0.1514], ["H", "4a", 0.2065, 0.47, 0.1258], ["H", "4a", 0.2745, 0.2892, 0.3762], ["H", "4a", 0.2757, 0.0446, 0.3609], ["H", "4a", 0.3682, 0.1286, 0.9096], ["H", "4a", 0.3346, 0.4734, 0.3693], ["H", "4a", 0.406, 0.1477, 0.6117], ["H", "4a", 0.4393, 0.3199, 0.7412]], "relaxed_in": "r²SCAN+rVV10", "starting_structure": "a guess, made by putting other elements into another crystal's structure, and relaxing or resizing it with learned potentials"}, "values": {"electron_mass_mₑ": 3.3, "electron_masses_by_direction_mₑ": {"along b": 2.1, "normal to the bc plane": 3.2, "along c": 9.2}, "electron_density_of_states_mass_mₑ": 5.1, "effective_density_of_conduction_states_at_300_K_per_cm3": 2.9e+20, "conduction_bottom_at": "zone-boundary point k = (0.5, 0.5, −0.5)", "distance_to_the_next_conduction_band_eV": 0.0, "hole_mass_mₑ": 1.9, "hole_masses_by_direction_mₑ": {"along [101]": 1.3, "along b": 1.6, "at 27° from [10−1]": 6.9}, "hole_density_of_states_mass_mₑ": 2.4, "effective_density_of_valence_states_at_300_K_per_cm3": 9.1e+19, "valence_top_at": "Γ", "distance_to_the_next_valence_band_eV": 0.09}, "ground_state": {"method": "r²SCAN+rVV10", "program": "dft", "energy_above_hull_meV_per_atom": 0, "magnetic_order": "none"}, "notes_on_the_results": {"notes": ["The remaining notes are on the crystal's structure and ground state.", "The crystal's relaxation moved far from the starting structure.", "The crystal's strongest bonds, judged by their lengths, formed layers before its relaxation, and now form a three-dimensional network."], "on_the_method": {"known_error": "We have no test on bands as narrow as its electrons', whose masses depend strongly on the functional, and whose real carriers often hop as small polarons, while in our tests the holes' masses of nine semiconductors were 13% off HSE06's."}}, "run_times": {"this_property": ["r²SCAN+rVV10 single point with band energies, 6 runs (50 atoms, 24 k-points): from 12 s (bands at 5 k-points) to 1.8 min (bands at 320 k-points) on 16 vCPUs (Intel Xeon), summing to 5.4 min.", "BoltzTraP2, band interpolation and Boltzmann transport (50 atoms, 9 bands, 538 irreducible k-points): 11 s on 4 vCPUs (AMD EPYC).", "Together these used 87 vCPU-minutes."]}}